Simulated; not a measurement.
{"series": "Wet etching of MoO₂(OH)–OMoO₂OH by HF", "what_changes": "the number of explicit waters", "about": "These values are gathered from the members' own records, and the series may have further members that aren't given here. A pair of members is compared in the methods that have both. The methods disagree on it if two put it in opposite orders, each by more than any stated margin, and it's otherwise too close to tell if one is within that margin. Signs are counted likewise. A percentage is null where the mean size is within the margin. Agreement between methods doesn't show that they're right.", "quantities": [{"quantity": "the free-energy barrier at 25 °C, in kJ/mol, as the largest rise from the separate reactants, their complex or an intermediate", "methods_and_checks": ["Each cluster is a free molecule, whose name gives the bond that breaks after a dash, or as atoms 1 and 2 of its SMILES, and one step's rate isn't a film's etch rate. The functionals' values are def2-TZVPD single points by PySCF 2.15.1, in SMD water unless another continuum is named, on B3LYP-D4's structures, which a learned potential proposed, and with B3LYP-D4's vibrations. Any CCSD(T) is Psi4 1.11's DLPNO, with MP2's correction to the basis limit and ωB97M-V's solvation. The separate reactants are the cluster alone, and the etchant with its waters, each at 1 mol/L but for water, which is pure. Every method's barrier is along the path whose top is the lowest found by ωB97M-V, though it may start from a minimum beside that path, and every method's highest free energy is on that same path, which needn't be the lowest by the other methods. These calculations missed their check against measurements. ωB97M-V's barriers are 13 kJ/mol (17%) off on average for molecules in water, and order 49 of 53 clearly different pairs rightly, but its differences are about as far off as the measured ones are large. Against films' etch rates it's 27 kJ/mol (30%) off for Si, Ge and their compounds, and 44 (54%) too low for metals' oxides. It orders only 24 of 35 clear pairs of films rightly, and wrongly makes nitride faster than silica in dilute HF, and Ge slower than Si in H₂O₂.", "A metal starts with at most four neighbours here, fewer than it has in many solids, and so may react far more easily than its film. Its levels include its uptake of water, which is taken to be fast, so they aren't like for like with a nonmetal's. It can take up only the case's own few waters, which it shares with any second metal, so it may still have too few."], "members": [{"member": "no further water molecules", "note": "Binding first.", "ωB97M-V": 41.6, "PBE0-D3(BJ)": 40.9, "r²SCAN-D4": 35.5, "LC-ωPBE-D3(BJ)": 42.3, "ωB97M-V in C-PCM": 48.3}, {"member": "2 further water molecules", "note": "Binding first.", "ωB97M-V": 45.6, "PBE0-D3(BJ)": 45.9, "r²SCAN-D4": 40.8, "LC-ωPBE-D3(BJ)": 46.3, "ωB97M-V in C-PCM": 33.8}, {"member": "3 further water molecules", "note": "Binding first.", "ωB97M-V": 37.8, "PBE0-D3(BJ)": 38.8, "r²SCAN-D4": 28.7, "LC-ωPBE-D3(BJ)": 38.2, "CCSD(T)": 46.1, "ωB97M-V in C-PCM": 44.0}, {"member": "4 further water molecules", "note": "Binding first.", "ωB97M-V": 55.1, "PBE0-D3(BJ)": 50.3, "r²SCAN-D4": 40.6, "LC-ωPBE-D3(BJ)": 54.4, "ωB97M-V in C-PCM": 53.7}, {"member": "6 further water molecules", "note": "Binding first.", "ωB97M-V": 51.0, "PBE0-D3(BJ)": 35.5, "r²SCAN-D4": 38.8, "LC-ωPBE-D3(BJ)": 48.9, "ωB97M-V in C-PCM": 62.8}], "agreement": {"margin": 4.0, "all methods": {"on_each_member's_sign": {"agree": 5, "disagree": 0}, "on_each_pair's_order": {"agree": 2, "disagree": 5, "too_close_to_tell": 3}}, "PBE0-D3(BJ) against ωB97M-V": {"on_each_member's_sign": {"agree": 5, "disagree": 0}, "on_each_pair's_order": {"agree": 5, "disagree": 2, "too_close_to_tell": 3}, "mean_difference": -3.94, "mean_absolute_difference_as_percent_of_the_mean_size": 9.6, "mean_absolute_difference_in_changes_between_members_as_percent_of_their_mean_size": 86.6}, "r²SCAN-D4 against ωB97M-V": {"on_each_member's_sign": {"agree": 5, "disagree": 0}, "on_each_pair's_order": {"agree": 4, "disagree": 0, "too_close_to_tell": 6}, "mean_difference": -9.34, "mean_absolute_difference_as_percent_of_the_mean_size": 20.2, "mean_absolute_difference_in_changes_between_members_as_percent_of_their_mean_size": 58.0}, "LC-ωPBE-D3(BJ) against ωB97M-V": {"on_each_member's_sign": {"agree": 5, "disagree": 0}, "on_each_pair's_order": {"agree": 7, "disagree": 0, "too_close_to_tell": 3}, "mean_difference": -0.2, "mean_absolute_difference_as_percent_of_the_mean_size": 2.0, "mean_absolute_difference_in_changes_between_members_as_percent_of_their_mean_size": 15.9}, "ωB97M-V in C-PCM against ωB97M-V": {"on_each_member's_sign": {"agree": 5, "disagree": 0}, "on_each_pair's_order": {"agree": 6, "disagree": 2, "too_close_to_tell": 2}, "mean_difference": 2.3, "mean_absolute_difference_as_percent_of_the_mean_size": 16.4, "mean_absolute_difference_in_changes_between_members_as_percent_of_their_mean_size": 125.7}}}, {"quantity": "the path's highest free energy above the separate reactants at 25 °C, in kJ/mol", "methods_and_checks": ["Each cluster is a free molecule, whose name gives the bond that breaks after a dash, or as atoms 1 and 2 of its SMILES, and one step's rate isn't a film's etch rate. The functionals' values are def2-TZVPD single points by PySCF 2.15.1, in SMD water unless another continuum is named, on B3LYP-D4's structures, which a learned potential proposed, and with B3LYP-D4's vibrations. Any CCSD(T) is Psi4 1.11's DLPNO, with MP2's correction to the basis limit and ωB97M-V's solvation. The separate reactants are the cluster alone, and the etchant with its waters, each at 1 mol/L but for water, which is pure. Every method's barrier is along the path whose top is the lowest found by ωB97M-V, though it may start from a minimum beside that path, and every method's highest free energy is on that same path, which needn't be the lowest by the other methods. These calculations missed their check against measurements. ωB97M-V's barriers are 13 kJ/mol (17%) off on average for molecules in water, and order 49 of 53 clearly different pairs rightly, but its differences are about as far off as the measured ones are large. Against films' etch rates it's 27 kJ/mol (30%) off for Si, Ge and their compounds, and 44 (54%) too low for metals' oxides. It orders only 24 of 35 clear pairs of films rightly, and wrongly makes nitride faster than silica in dilute HF, and Ge slower than Si in H₂O₂.", "A metal starts with at most four neighbours here, fewer than it has in many solids, and so may react far more easily than its film. Its levels include its uptake of water, which is taken to be fast, so they aren't like for like with a nonmetal's. It can take up only the case's own few waters, which it shares with any second metal, so it may still have too few."], "members": [{"member": "no further water molecules", "ωB97M-V": 41.6, "PBE0-D3(BJ)": 40.9, "r²SCAN-D4": 24.2, "LC-ωPBE-D3(BJ)": 42.3, "ωB97M-V in C-PCM": 37.9}, {"member": "2 further water molecules", "ωB97M-V": 26.9, "PBE0-D3(BJ)": 34.6, "r²SCAN-D4": 15.9, "LC-ωPBE-D3(BJ)": 31.8, "ωB97M-V in C-PCM": 12.1}, {"member": "3 further water molecules", "ωB97M-V": 29.1, "PBE0-D3(BJ)": 38.3, "r²SCAN-D4": 19.5, "LC-ωPBE-D3(BJ)": 33.0, "CCSD(T)": 34.3, "ωB97M-V in C-PCM": 19.0}, {"member": "4 further water molecules", "ωB97M-V": 25.4, "PBE0-D3(BJ)": 31.1, "r²SCAN-D4": 5.3, "LC-ωPBE-D3(BJ)": 27.4, "ωB97M-V in C-PCM": 9.1}, {"member": "6 further water molecules", "ωB97M-V": 22.5, "PBE0-D3(BJ)": 31.8, "r²SCAN-D4": 6.6, "LC-ωPBE-D3(BJ)": 27.2, "ωB97M-V in C-PCM": -0.7}], "agreement": {"margin": 4.0, "all methods": {"on_each_member's_sign": {"agree": 4, "disagree": 0, "too_close_to_tell": 1}, "on_each_pair's_order": {"agree": 4, "disagree": 0, "too_close_to_tell": 6}}, "PBE0-D3(BJ) against ωB97M-V": {"on_each_member's_sign": {"agree": 5, "disagree": 0}, "on_each_pair's_order": {"agree": 4, "disagree": 0, "too_close_to_tell": 6}, "mean_difference": 6.24, "mean_absolute_difference_as_percent_of_the_mean_size": 22.4, "mean_absolute_difference_in_changes_between_members_as_percent_of_their_mean_size": 56.1}, "r²SCAN-D4 against ωB97M-V": {"on_each_member's_sign": {"agree": 5, "disagree": 0}, "on_each_pair's_order": {"agree": 6, "disagree": 0, "too_close_to_tell": 4}, "mean_difference": -14.8, "mean_absolute_difference_as_percent_of_the_mean_size": 50.9, "mean_absolute_difference_in_changes_between_members_as_percent_of_their_mean_size": 65.4}, "LC-ωPBE-D3(BJ) against ωB97M-V": {"on_each_member's_sign": {"agree": 5, "disagree": 0}, "on_each_pair's_order": {"agree": 6, "disagree": 0, "too_close_to_tell": 4}, "mean_difference": 3.24, "mean_absolute_difference_as_percent_of_the_mean_size": 11.1, "mean_absolute_difference_in_changes_between_members_as_percent_of_their_mean_size": 26.5}, "ωB97M-V in C-PCM against ωB97M-V": {"on_each_member's_sign": {"agree": 4, "disagree": 0, "too_close_to_tell": 1}, "on_each_pair's_order": {"agree": 6, "disagree": 0, "too_close_to_tell": 4}, "mean_difference": -13.6, "mean_absolute_difference_as_percent_of_the_mean_size": 46.8, "mean_absolute_difference_in_changes_between_members_as_percent_of_their_mean_size": 107.9}}}]}